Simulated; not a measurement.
{"material": "P4/nmm CuMnAs(100) on R-3m Ba₃Nb₂O₈(01-12)", "family": "metals on semiconductors and insulators", "design": {"substrate": "Ba3Nb2O8", "film": "CuMnAs", "fit": 1}, "method": "One abrupt interface between two stoichiometric slabs in vacuum, at 0 K, with the film strained to the substrate. Indices are on the axes of each space group's standard setting. Each crystal was relaxed beforehand in r²SCAN+rVV10 in VASP. The learned potential PET-MAD ranked its faces and endings, and with D3 chose the arrangement, and but for magnetic metals and some other magnets set the film's thinning and inner displacements and each slab's far face, which DFT holds as they are. r²SCAN+rVV10 in our DFT code (PAW, 480 eV, dipole correction) relaxed up to 6 Å on each side of the interface, and the same atoms of each slab alone, for up to three pairs of endings. The values are those of the pair with the highest work of separation less the cost of its two cuts, which is the potential's less what the bare slabs gain in DFT. Band edges are those of the unstrained bulk crystals in HSE06, plus any spin–orbit shift from r²SCAN in VASP, lined up by the atoms' potentials in each slab's middle, and followed to the interface along any field there.", "check_against_measurements": {"summary": "The barriers were compared with published measurements on 249 pairs, whatever face was measured and with a pair's two barriers related by its measured gap, and were 0.45 eV off for electrons and 0.53 for holes (root mean square), with the largest misses on wide gaps. Their differences between two substrates under one metal beat predicting none, though for electrons only narrowly without the gaps of over 5 eV, but those between two metals on one substrate didn't: they were 0.44 eV off against 0.38, though 70% of those measured at 0.2 eV or more had the right sign. The works were compared with those of 62 pairs, mostly from liquid drops on ceramics or glass and then raised by 28% (the median by which the solid metals' calculated surface energies exceed their liquids' measured surface tensions), and were 0.76 J/m² too high on average, most of all on nitrides, SiC and diamond, and their differences were worse than predicting none (1.04 against 0.54 J/m²). The dipole is unchecked. Where two metals' barriers were calculated to differ by 0.65 eV or more, the measured difference was typically a third of that, so a ranking of metals is the calculation's, and may not hold in real contacts. The 25 electron barriers that were calculated at 0.6 eV or less, with 1.5 eV or more for holes, were 0.5 eV too low on average. About a fifth of the library was added after this comparison: most of its magnets, ordered alloys and semimetals, every crystal of over 24 atoms, and those with Pr, Nd or a noble gas. Eleven electron barriers with those metals, seven of them Cr's, were then 0.77 eV off, or 0.43 without Cr on BN, which was 2.2 eV too low. Three more were stopped unfinished.", "properties": {"electron barrier": {"bar": "missed, with an error in a change of substrate of 0.63 eV, against a bar of 0.40 and 1.31 for predicting no change", "least_change_taken_as_resolved": "0.65 eV"}, "hole barrier": {"bar": "missed, with an error in a change of substrate of 0.80 eV, against a bar of 0.40 and 1.71 for predicting no change", "least_change_taken_as_resolved": "0.8 eV"}}, "failed": {"a barrier's change between two metals on one substrate": "an error of 0.44 eV, against a bar of 0.40 and 0.38 for predicting no change", "work of separation": "an error in a change of 1.04 J/m², against a bar of 0.45 and 0.54 for predicting no change"}}, "known_limit": "Against measurements of liquid metals on crystals with a gap, this method's works of separation did worse than predicting no change. They are those of ideal, clean faces, and can be many times the measured ones, above all on diamond, SiC and nitrides. Our DFT code often warns that a k-mesh, which is shifted off Γ, lacks the crystal's symmetry. For 107 bulk crystals with that warning, the HSE06 gaps were within 0.1 eV of VASP's. Its effect on the slabs is untested.", "warnings": ["r²SCAN often makes a magnetic metal's moments too large, as it may CuMnAs's.", "Nothing tests how far the two crystals would react in time, or whether this interface could be grown. Other faces, endings or oxygen contents can give very different values."], "substrate": {"formula": "Ba3Nb2O8", "space_group": "R-3m", "lattice_lengths_A": [6.006, 6.006, 21.349], "face": "(01-12)", "cells_in_the_ending": 1, "outer_planes_before_relaxing": "O, BaO at 0.4 Å, Nb at 1.3 Å, BaO₂ at 2.1 Å", "on_the_relaxed_bare_face": "each element's outermost atom lies at a depth of 0.0 Å for O, 0.6 Å for Ba and 1.4 Å for Nb", "hse06_gap_eV": 6.19, "r2scan_rvv10_gap_without_spin_orbit_coupling_eV": 5.24, "spin_orbit_coupling_included": true, "bare_ionisation_energy_eV": 6.84, "bare_electron_affinity_eV": 0.65}, "film": {"formula": "CuMnAs", "space_group": "P4/nmm", "lattice_lengths_A": [3.777, 3.777, 6.269], "face": "(100)", "cells_in_the_ending": 1, "outer_planes_before_relaxing": "CuMnAs, CuMnAs at 1.9 Å", "on_the_relaxed_bare_face": "each element's outermost atom lies at a depth of 0.0 Å for As, 0.3 Å for Cu and 0.5 Å for Mn", "space_group_note": "The group is that without the spins. The cell was relaxed in a magnetic order of lower symmetry.", "note": "The lattice lengths are the unstrained crystal's, and the bare levels the strained film's.", "bare_work_function_eV": 4.37}, "fit": "2 cells of CuMnAs(100) on 1 of Ba₃Nb₂O₈(01-12), with [001] along [2-1-10], in 47.5 Å² and 94 atoms; the film is strained by +4.8% and −4.2% in the plane and −0.3% along its normal", "values": {"electron_barrier_eV": 1.76, "hole_barrier_eV": 4.43, "work_of_separation_J_per_m2": 0.98, "shortest_distance_across_A": 2.0, "interface_dipole_eV": 1.96}, "standard_errors": {}, "definitions": {"electron_barrier_eV": "The substrate's conduction edge less the Fermi level.", "hole_barrier_eV": "The Fermi level less the substrate's valence edge.", "work_of_separation_J_per_m2": "The energy to part the interface into two relaxed slabs, with the film still strained.", "shortest_distance_across_A": "The shortest distance between an atom of the substrate and one of the film.", "interface_dipole_eV": "How far joining raises the film's levels against the substrate's, from where a common vacuum level puts them."}, "search": ["the learned potential PET-MAD, with D3's dispersion, relaxed 32 placings, and has a work of separation of 1.45 J/m² for this one", "Ba₃Nb₂O₈ ends, before relaxing and in one cell of its face, in O, BaO at 0.4 Å, Nb at 1.3 Å, BaO₂ at 2.1 Å", "CuMnAs ends, before relaxing and in one cell of its face, in CuMnAs, CuMnAs at 1.9 Å", "the potential has no spin, and was given Ti in place of Mn", "in the search, magnetic CuMnAs kept its bulk's structure throughout"], "other_endings": [], "bonding": "shortest distance across 2.00 Å (Mn–O, the film's atom first); contacts within 1.17 times their covalent radii and 0.7 Å of both atoms' shortest: Mn–O 4.2 per nm² at 2.00–2.05 Å, As–Ba 4.2 per nm² at 3.04–3.69 Å, Cu–Ba 4.2 per nm² at 3.43–3.62 Å", "magnetism": ["bulk CuMnAs is antiferromagnetic, with 4.0 µB on Mn, which came lowest from 8 collinear starts in VASP's r²SCAN before it was relaxed, by 18 meV for each magnetic atom; longer and non-collinear orders weren't tried, and the real crystal's may differ", "in our DFT code's spheres, which differ from VASP's, its magnetic atoms nearest the interface have 3.7 to 3.8 µB on Mn, against 4.1 µB on Mn at the bare face; inside the slab they have 3.9 µB on Mn", "CuMnAs's cells are counted as magnetic ones, and its slab's moments needn't cancel", "with spins started as in the bulk, the joined cell has −9.8 µB, and its parts −9.8"], "moments_of_the_structures_atoms_bohr_magnetons": [0.0, 0.0, -0.0, 0.0, -0.0, -0.0, 0.0, 0.0, -0.0, 0.0, -0.0, -0.0, 0.0, -0.0, 0.0, -0.0, 0.0, -0.0, -0.0, 0.0, -0.0, -0.0, 0.0, -0.0, 0.0, -0.0, -0.0, 0.0, -0.0, 0.0, -0.0, -0.0, -0.0, 0.0, 0.0, 0.0, -0.0, -0.0, 0.0, -0.0, 0.0, -0.0, 0.0, -0.0, -0.01, -0.0, 0.0, 0.0, -0.02, -0.03, 0.0, -0.03, -4.03, -0.01, -0.01, 3.83, -0.01, -0.02, -3.86, 0.0, 0.01, 3.88, -0.01, -0.02, -3.94, 0.0, 0.01, 3.93, -0.01, -0.02, -3.69, -0.02, -0.03, -4.03, -0.01, -0.01, 3.84, -0.01, -0.03, -3.86, -0.0, 0.01, 3.87, -0.01, -0.03, -3.96, 0.0, 0.01, 3.92, 0.0, -0.03, -3.85, 0.0, -0.01], "structure": {"cell_A": [[6.006, 0.0, 0.0], [0.0, 7.916, 0.0], [0.0, 0.0, 44.8]], "symbols": "O Ba O Nb O O Ba O O Nb O Ba O O Ba O Nb O O Ba O O Nb O Ba O O Ba O Nb O O Ba O O Nb O Ba O O Ba O Nb O O Ba O O Nb O Ba O Mn Cu As Mn Cu As Mn Cu As Mn Cu As Mn Cu As Mn Cu As Mn Cu As Mn Cu As Mn Cu As Mn Cu As Mn Cu As Mn Cu As Mn Cu As Mn Cu As", "substrate_atoms": 52, "positions_from_the_learned_potential_A": [[5.46, 5.89, 6.52], [3.14, 4.95, 7.1], [5.46, 0.85, 7.49], [5.96, 7.05, 7.85], [1.66, 3.4, 8.68], [4.47, 3.59, 8.82], [3.26, 1.13, 8.96], [4.79, 6.67, 9.26], [1.79, 6.82, 8.32], [0.08, 3.26, 9.67], [5.94, 1.65, 10.57], [3.02, 5.16, 10.71], [0.24, 4.55, 10.98], [2.93, 7.82, 11.32], [6.0, 7.22, 11.68], [3.04, 2.88, 11.88], [3.0, 1.22, 12.64], [4.51, 5.68, 13.35], [1.5, 5.68, 13.35], [0.0, 3.36, 13.53], [1.5, 1.04, 13.7], [4.51, 1.04, 13.7], [3.0, 5.5, 14.41], [3.0, 3.85, 15.22], [6.01, 7.45, 15.39], [3.0, 6.83, 15.7], [0.0, 2.17, 16.03], [3.0, 1.55, 16.34], [6.01, 5.15, 16.51], [0.0, 3.49, 17.32], [1.51, 0.05, 18.03], [4.5, 0.05, 18.03], [3.0, 5.64, 18.2], [4.5, 3.31, 18.37], [1.51, 3.31, 18.37], [0.0, 7.78, 19.09], [0.01, 6.01, 19.61], [3.01, 1.68, 20.02], [5.97, 1.11, 20.5], [3.19, 4.23, 20.9], [0.03, 3.82, 20.76], [3.02, 7.15, 20.64], [2.96, 5.8, 21.88], [4.34, 2.18, 23.61], [1.43, 2.3, 23.09], [5.97, 0.08, 23.42], [1.26, 5.77, 22.61], [4.35, 5.99, 23.06], [2.69, 2.19, 24.41], [2.39, 0.41, 25.07], [5.89, 4.27, 24.18], [2.5, 3.98, 25.1], [2.49, 4.17, 38.28], [0.45, 6.15, 38.28], [4.87, 4.17, 38.28], [4.42, 6.15, 36.4], [0.45, 4.17, 36.4], [2.04, 6.15, 36.4], [2.49, 4.17, 34.52], [0.45, 6.15, 34.52], [4.87, 4.17, 34.52], [4.42, 6.15, 32.63], [0.45, 4.17, 32.63], [2.04, 6.15, 32.63], [2.49, 4.17, 30.75], [0.45, 6.15, 30.75], [4.87, 4.17, 30.75], [4.42, 6.15, 28.87], [0.45, 4.17, 28.87], [2.04, 6.15, 28.87], [2.49, 4.17, 26.99], [0.45, 6.15, 26.99], [4.87, 4.17, 26.99], [2.49, 0.21, 38.28], [0.45, 2.19, 38.28], [4.87, 0.21, 38.28], [4.42, 2.19, 36.4], [0.45, 0.21, 36.4], [2.04, 2.19, 36.4], [2.49, 0.21, 34.52], [0.45, 2.19, 34.52], [4.87, 0.21, 34.52], [4.42, 2.19, 32.63], [0.45, 0.21, 32.63], [2.04, 2.19, 32.63], [2.49, 0.21, 30.75], [0.45, 2.19, 30.75], [4.87, 0.21, 30.75], [4.42, 2.19, 28.87], [0.45, 0.21, 28.87], [2.04, 2.19, 28.87], [2.49, 0.21, 26.99], [0.45, 2.19, 26.99], [4.87, 0.21, 26.99]], "relaxed_positions_A": [[5.46, 5.89, 6.52], [3.14, 4.95, 7.1], [5.46, 0.85, 7.49], [5.96, 7.05, 7.85], [1.66, 3.4, 8.68], [4.47, 3.59, 8.82], [3.26, 1.13, 8.96], [4.79, 6.67, 9.26], [1.79, 6.82, 8.32], [0.08, 3.26, 9.67], [5.94, 1.65, 10.57], [3.02, 5.16, 10.71], [0.24, 4.55, 10.98], [2.93, 7.82, 11.32], [6.0, 7.22, 11.68], [3.04, 2.88, 11.88], [3.0, 1.22, 12.64], [4.51, 5.68, 13.35], [1.5, 5.68, 13.35], [0.0, 3.36, 13.53], [1.5, 1.04, 13.7], [4.51, 1.04, 13.7], [3.0, 5.5, 14.41], [3.0, 3.85, 15.22], [6.01, 7.45, 15.39], [3.0, 6.83, 15.7], [0.0, 2.17, 16.03], [3.0, 1.55, 16.34], [6.01, 5.15, 16.51], [0.0, 3.49, 17.32], [1.51, 0.05, 18.03], [4.5, 0.05, 18.03], [3.0, 5.64, 18.2], [4.5, 3.31, 18.37], [1.51, 3.31, 18.37], [0.0, 7.78, 19.09], [0.0, 6.03, 19.65], [2.98, 1.76, 20.07], [5.95, 1.12, 20.48], [3.15, 4.33, 20.8], [-0.05, 3.83, 20.87], [2.96, 7.25, 20.75], [2.93, 5.81, 21.89], [4.39, 2.29, 23.2], [1.45, 2.4, 22.74], [5.98, 0.11, 23.15], [1.27, 5.71, 22.69], [4.39, 5.91, 23.02], [2.73, 2.21, 24.05], [2.26, 0.59, 24.82], [5.87, 4.28, 24.33], [2.4, 3.65, 25.18], [2.54, 4.17, 38.36], [0.5, 6.15, 38.36], [4.92, 4.17, 38.36], [4.47, 6.15, 36.48], [0.5, 4.17, 36.48], [2.09, 6.15, 36.48], [2.54, 4.17, 34.6], [0.5, 6.15, 34.6], [4.92, 4.17, 34.6], [4.47, 6.15, 32.71], [0.5, 4.17, 32.71], [2.09, 6.15, 32.71], [2.49, 4.15, 30.82], [0.48, 6.17, 30.82], [4.93, 4.18, 30.88], [4.5, 6.19, 28.87], [0.55, 4.17, 29.06], [2.07, 6.18, 28.9], [2.48, 4.24, 27.1], [0.45, 6.13, 27.15], [4.99, 4.16, 27.24], [2.54, 0.22, 38.36], [0.5, 2.2, 38.36], [4.92, 0.22, 38.36], [4.47, 2.2, 36.48], [0.5, 0.22, 36.48], [2.09, 2.2, 36.48], [2.54, 0.22, 34.6], [0.5, 2.2, 34.6], [4.92, 0.22, 34.6], [4.47, 2.2, 32.71], [0.5, 0.22, 32.71], [2.09, 2.2, 32.71], [2.48, 0.24, 30.76], [0.5, 2.18, 30.8], [4.93, 0.22, 30.81], [4.46, 2.23, 29.01], [0.44, 0.2, 28.88], [2.05, 2.14, 28.8], [2.43, 0.07, 26.8], [0.26, 2.11, 27.21], [5.07, 0.12, 26.73]], "largest_force_eV_per_A": 0.068}, "run_times": ["structure search with the learned potential PET-MAD and D3 (94 atoms): 265 s on 16 vCPUs (AMD EPYC).", "r²SCAN+rVV10 potentials and edges of a bulk crystal in our DFT code (13 atoms): 6 s on 16 vCPUs (AMD EPYC).", "HSE06 band edges of a bulk crystal in our DFT code (13 atoms): 11 s on 16 vCPUs (AMD EPYC).", "r²SCAN+rVV10 relaxation of a slab in our DFT code, 3 runs (42 to 94 atoms): 35 to 1,484 s each on 16 vCPUs (AMD EPYC, Intel Xeon).", "r²SCAN+rVV10 single point of a slab in our DFT code (94 atoms): 235 s on 60 vCPUs (Intel Xeon).", "r²SCAN+rVV10 single point of a slab in our DFT code, 2 runs (42 to 52 atoms): 114 to 164 s each on 16 vCPUs (Intel Xeon)."]}